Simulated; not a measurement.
{"material": "amorphous Si₇₁Ta₂₉ oxynitride with 23% N", "family": "silicate, aluminate and oxynitride glasses", "design": {"Al": 0, "Mg": 0, "Sr": 0, "La": 0, "Y": 0, "Sc": 0, "Ta": 29, "Ti": 0, "nitrogen": 23}, "nominal_atomic_percent": {"Si": 24.28, "Ta": 9.92, "O": 50.66, "N": 15.13}, "method": "One small cell of this glass, which a learned potential quenched from the melt. r²SCAN in the DFT code relaxed the atoms without spin, in a cell whose volume the potential had set, and HSE06 was run on the result. A gap lies between a cell's highest filled and lowest empty levels at Γ, so tail and defect states count. The formation energy is from the elements' crystals and O₂ and N₂ molecules, with no correction. The quench is many orders of magnitude faster than any real melt's, and the glass has no hydrogen or pores, so a deposited film may be denser or lighter. This composition may crystallise, unmix or lose nitrogen when it is really melted.", "check_against_measurements": "None of these values has been checked against measurements.", "atoms_in_the_cell": {"N": 12, "O": 40, "Si": 19, "Ta": 8}, "shows_crystalline_order": false, "formation_energy_ev_per_atom": -2.408, "r2scan_gap_ev": 3.03, "hse06_gap_ev": 3.956, "relaxation": {"converged": true, "steps": 10, "energy_change_ev": -0.315, "largest_force_left_ev_per_angstrom": 0.017}, "structure_from_the_learned_potential": {"cubic_cell_side_angstrom": 10.458, "positions_angstrom": {"N": [[1.642, 1.877, 0.664], [9.606, 8.202, 7.975], [0.57, 0.722, 8.525], [5.858, 0.833, 3.948], [9.202, 4.037, 2.888], [10.04, 8.394, 5.43], [0.889, 5.285, 4.192], [0.69, 4.545, 1.365], [9.751, 3.352, 5.579], [8.765, 3.002, 10.28], [9.993, 0.559, 6.161], [3.078, 0.009, 4.242]], "O": [[2.479, 7.808, 4.513], [5.217, 6.65, 7.431], [8.53, 9.091, 3.315], [1.148, 2.639, 3.312], [7.467, 0.117, 9.566], [7.77, 7.999, 9.892], [3.798, 4.444, 7.741], [1.103, 3.611, 7.418], [4.822, 9.116, 2.534], [2.6, 7.777, 0.903], [3.519, 5.511, 3.973], [10.456, 8.271, 0.083], [7.093, 3.354, 4.523], [9.52, 5.981, 9.861], [7.382, 0.826, 1.49], [2.834, 2.074, 8.596], [8.717, 1.54, 3.869], [6.1, 9.064, 7.963], [5.619, 2.193, 6.247], [4.676, 8.662, 5.778], [0.375, 10.35, 3.577], [1.994, 5.93, 6.293], [3.139, 3.825, 1.82], [5.198, 5.255, 2.075], [1.594, 9.844, 1.486], [7.477, 5.42, 0.975], [6.422, 4.347, 7.556], [2.197, 9.378, 6.613], [2.952, 10.283, 9.821], [7.328, 7.762, 6.153], [9.268, 5.996, 6.486], [2.216, 4.286, 9.769], [8.079, 2.247, 7.506], [3.747, 0.73, 1.926], [5.344, 5.317, 9.795], [5.357, 9.038, 10.39], [4.584, 3.198, 3.885], [5.928, 2.141, 8.873], [0.337, 7.891, 2.683], [6.092, 3.17, 0.822]], "Si": [[10.115, 8.885, 3.826], [6.714, 9.164, 9.454], [8.947, 7.615, 6.462], [5.182, 5.211, 8.17], [3.139, 9.088, 5.305], [9.329, 7.576, 9.564], [1.911, 1.104, 9.586], [5.765, 2.425, 4.656], [4.475, 0.065, 3.288], [2.535, 3.628, 8.339], [2.273, 6.212, 4.686], [1.932, 3.561, 0.749], [0.437, 4.147, 2.994], [8.681, 3.154, 4.226], [1.063, 8.303, 1.287], [5.817, 8.016, 6.776], [4.113, 4.44, 2.928], [6.004, 4.798, 0.751], [6.51, 2.72, 7.492]], "Ta": [[1.764, 0.907, 2.767], [0.368, 9.65, 7.128], [7.22, 1.906, 10.309], [9.195, 4.574, 0.776], [7.605, 0.27, 3.196], [3.739, 9.356, 0.828], [0.291, 4.937, 6.056], [9.95, 2.038, 7.221]]}}, "structure_relaxed_by_dft": {"cubic_cell_side_angstrom": 10.458, "positions_angstrom": {"N": [[1.612, 1.862, 0.69], [9.607, 8.245, 7.938], [0.585, 0.735, 8.517], [5.852, 0.824, 3.917], [9.158, 3.978, 2.882], [10.024, 8.442, 5.386], [0.881, 5.251, 4.228], [0.657, 4.535, 1.403], [9.717, 3.371, 5.594], [8.813, 3.065, 10.134], [9.987, 0.605, 6.161], [3.072, 10.438, 4.242]], "O": [[2.494, 7.789, 4.5], [5.238, 6.662, 7.492], [8.499, 9.1, 3.253], [1.156, 2.618, 3.318], [7.471, 0.147, 9.57], [7.799, 8.03, 9.889], [3.806, 4.441, 7.78], [1.115, 3.627, 7.46], [4.813, 9.115, 2.519], [2.598, 7.721, 0.874], [3.528, 5.493, 3.993], [0.031, 8.304, 0.044], [7.052, 3.352, 4.571], [9.528, 6.013, 9.816], [7.495, 0.893, 1.48], [2.848, 2.081, 8.64], [8.644, 1.517, 3.967], [6.134, 9.084, 7.961], [5.556, 2.154, 6.261], [4.663, 8.646, 5.806], [0.334, 10.363, 3.498], [1.97, 5.968, 6.298], [3.136, 3.794, 1.835], [5.215, 5.217, 2.091], [1.698, 9.78, 1.519], [7.509, 5.405, 1.008], [6.412, 4.346, 7.492], [2.167, 9.341, 6.622], [2.952, 10.277, 9.842], [7.318, 7.765, 6.144], [9.282, 6.034, 6.476], [2.205, 4.28, 9.807], [8.034, 2.197, 7.448], [3.74, 0.733, 1.924], [5.4, 5.253, 9.805], [5.38, 9.033, 10.393], [4.562, 3.17, 3.894], [5.948, 2.222, 8.901], [0.309, 7.881, 2.642], [6.173, 3.14, 0.857]], "Si": [[10.071, 8.886, 3.773], [6.728, 9.184, 9.457], [8.954, 7.652, 6.422], [5.206, 5.198, 8.179], [3.119, 9.068, 5.317], [9.348, 7.62, 9.527], [1.93, 1.098, 9.605], [5.739, 2.402, 4.67], [4.455, 0.052, 3.279], [2.547, 3.634, 8.38], [2.268, 6.192, 4.699], [1.908, 3.571, 0.786], [0.389, 4.111, 3.028], [8.633, 3.174, 4.248], [1.078, 8.288, 1.268], [5.822, 8.017, 6.798], [4.108, 4.42, 2.945], [6.043, 4.768, 0.778], [6.482, 2.721, 7.472]], "Ta": [[1.751, 0.906, 2.705], [0.379, 9.7, 7.165], [7.278, 1.952, 10.277], [9.208, 4.607, 0.694], [7.597, 0.288, 3.168], [3.74, 9.306, 0.825], [0.295, 4.949, 6.11], [9.929, 2.061, 7.223]]}}, "run_times": ["a learned potential's quench at 7 K/ps in LAMMPS, 4 melts to a run, 4 runs (398 to 400 atoms): 4,674 to 5,111 s each on 4 vCPUs (AMD EPYC).", "a learned potential's quench of 6 small cells in LAMMPS (79 atoms): 281 s on 4 vCPUs (AMD EPYC).", "r²SCAN relaxation, 6 runs (79 to 82 atoms): 48 to 89 s each on 16 vCPUs (Intel Xeon).", "r²SCAN single point, 6 runs (79 to 82 atoms): 6 to 19 s each on 16 vCPUs (Intel Xeon).", "HSE06 single point, 6 runs (79 to 82 atoms): 18 to 42 s each on 16 vCPUs (Intel Xeon)."]}